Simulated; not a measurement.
{"series": "The ideal strength of 1T crystals in shear on (0 0 0 1) along [2 -1 -1 0]", "what_changes": "the crystal", "about": "These values are gathered from the members' own records, and the series may have further members that aren't given here. A pair of members is compared in the methods that have both. The methods disagree on it if two put it in opposite orders, each by more than any stated margin, and it's otherwise too close to tell if one is within that margin. Signs are counted likewise. A percentage is null where the mean size is within the margin. Agreement between methods doesn't show that they're right.", "quantities": [{"quantity": "the peak stress, in GPa", "methods_and_checks": ["The ideal strength is the first peak of the true stress against the engineering strain, along a path that keeps the cell's periodicity and the symmetry that the load leaves. It is an upper bound for a crystal with no defects, and real ones usually fail far below it. Each functional followed its own path in VASP 6.6.1 (a patched build), but any value of HSE06's is an estimate from a single point. On the cases calculated so far, the main method missed its check against published measurements, most of them taken from abstracts or at second hand: a crystal's lowest limit in shear differed from the stress at an indenter's first pop-in by 38% (1.9 GPa) at the median of 22 crystals, and was the higher in 12, and the order was right in 83% of the pairs whose measurements differ by over 30%. "], "members": [{"member": "1T-ZrS2"}, {"member": "1T-SnS2", "r2SCAN+rVV10": 0.44}, {"member": "1T-HfS2", "optB88-vdW": 0.5}]}, {"quantity": "the strain at the peak, in per cent", "methods_and_checks": ["The ideal strength is the first peak of the true stress against the engineering strain, along a path that keeps the cell's periodicity and the symmetry that the load leaves. It is an upper bound for a crystal with no defects, and real ones usually fail far below it. Each functional followed its own path in VASP 6.6.1 (a patched build), but any value of HSE06's is an estimate from a single point. On the cases calculated so far, the main method missed its check against published measurements, most of them taken from abstracts or at second hand: a crystal's lowest limit in shear differed from the stress at an indenter's first pop-in by 38% (1.9 GPa) at the median of 22 crystals, and was the higher in 12, and the order was right in 83% of the pairs whose measurements differ by over 30%. "], "members": [{"member": "1T-ZrS2", "r2SCAN+rVV10": 8.7, "rev-vdW-DF2": 8.8, "optB88-vdW": 8.8}, {"member": "1T-SnS2", "r2SCAN+rVV10": 7.8, "rev-vdW-DF2": 8.8, "optB88-vdW": 8.8}, {"member": "1T-HfS2", "r2SCAN+rVV10": 8.4, "rev-vdW-DF2": 8.7, "optB88-vdW": 8.7}], "agreement": {"margin": 2.0, "all methods": {"on_each_member's_sign": {"agree": 3, "disagree": 0}, "on_each_pair's_order": {"agree": 0, "disagree": 0, "too_close_to_tell": 3}}, "rev-vdW-DF2 against r2SCAN+rVV10": {"on_each_member's_sign": {"agree": 3, "disagree": 0}, "on_each_pair's_order": {"agree": 0, "disagree": 0, "too_close_to_tell": 3}, "mean_difference": 0.467, "mean_absolute_difference_as_percent_of_the_mean_size": 5.6, "mean_absolute_difference_in_changes_between_members_as_percent_of_their_mean_size": null}, "optB88-vdW against r2SCAN+rVV10": {"on_each_member's_sign": {"agree": 3, "disagree": 0}, "on_each_pair's_order": {"agree": 0, "disagree": 0, "too_close_to_tell": 3}, "mean_difference": 0.467, "mean_absolute_difference_as_percent_of_the_mean_size": 5.6, "mean_absolute_difference_in_changes_between_members_as_percent_of_their_mean_size": null}}}]}